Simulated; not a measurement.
{"material": "C2/c CaAl₄O₇(110) on R-3m NaYS₂(0001)", "family": "junctions of semiconductors and insulators", "design": {"substrate": "NaYS2", "film": "CaAl4O7", "fit": 1}, "method": "One abrupt interface between two stoichiometric slabs in vacuum, at 0 K, with the film strained to the substrate. Indices are on the axes of each space group's standard setting. Each crystal was relaxed beforehand in r²SCAN+rVV10 in VASP. The learned potential PET-MAD ranked its faces and endings, and with D3 chose the arrangement, and but for magnetic metals and some other magnets set the film's thinning and inner displacements and each slab's far face, which DFT holds as they are. r²SCAN+rVV10 in our DFT code (PAW, 480 eV, dipole correction) relaxed up to 6 Å on each side of the interface, and the same atoms of each slab alone, for up to three pairs of endings. The values are those of the pair with the highest work of separation less the cost of its two cuts, which is the potential's less what the bare slabs gain in DFT. Band edges are those of the unstrained bulk crystals in HSE06, plus any spin–orbit shift from r²SCAN in VASP, lined up by the atoms' potentials in each slab's middle, and followed to the interface along any field there.", "check_against_measurements": {"summary": "The valence offsets were compared with published measurements on 103 pairs, whatever face was measured, and the conduction offsets on 40, many of them derived from measured gaps. They were 0.91 and 0.93 eV off (root mean square). Half of the valence offsets were within 0.38 eV, but 19 missed by over 1 eV, and the worst by 3.9 eV. Sorted afterwards, those with a face that is said to be made neutral by a partly filled plane, or with a warning of a field, did no better than predicting no change, and those with a gap of over 6 eV were about 1.2 eV off. The work and the dipole are unchecked. About a fifth of the library was added after this comparison: most of its magnets, ordered alloys and semimetals, every crystal of over 24 atoms, and those with Pr, Nd or a noble gas.", "properties": {"valence offset": {"bar": "missed, with a mean error in a change of 0.92 eV, against a bar of 0.35 and 1.76 for predicting no change", "least_change_taken_as_resolved": "0.95 eV"}, "conduction offset": {"bar": "missed, with a mean error in a change of 0.70 eV, against a bar of 0.35 and 1.42 for predicting no change", "least_change_taken_as_resolved": "0.95 eV"}}}, "known_limit": "Our DFT code often warns that a k-mesh, which is shifted off Γ, lacks the crystal's symmetry. For 107 bulk crystals with that warning, the HSE06 gaps were within 0.1 eV of VASP's. Its effect on the slabs is untested.", "warnings": ["Nothing tests how far the two crystals would react in time, or whether this interface could be grown. Other faces, endings or oxygen contents can give very different values."], "caution": "Some of these results are doubtful; see the notes after them.", "substrate": {"formula": "NaYS2", "space_group": "R-3m", "lattice_lengths_A": [3.959, 3.959, 19.667], "face": "(0001)", "cells_in_the_ending": 2, "outer_planes_before_relaxing": "Na, S₂ at 1.8 Å", "on_the_relaxed_bare_face": "each element's outermost atom lies at a depth of 0.0 Å for Na, 1.3 Å for S and 2.9 Å for Y", "hse06_gap_eV": 3.18, "r2scan_rvv10_gap_without_spin_orbit_coupling_eV": 2.63, "spin_orbit_coupling_included": true, "bare_ionisation_energy_eV": 3.83, "bare_electron_affinity_eV": 0.65}, "film": {"formula": "CaAl4O7", "space_group": "C2/c", "lattice_lengths_A": [12.825, 8.862, 5.441], "face": "(110)", "cells_in_the_ending": 1, "outer_planes_before_relaxing": "AlO, O₂ at 0.6 Å, Ca at 0.9 Å, AlO at 1.3 Å", "on_the_relaxed_bare_face": "each element's outermost atom lies at a depth of 0.0 Å for O, 0.5 Å for Al and 1.0 Å for Ca", "note": "The lattice lengths are the unstrained crystal's, and the bare levels the strained film's.", "hse06_gap_eV": 5.88, "r2scan_rvv10_gap_without_spin_orbit_coupling_eV": 4.73, "spin_orbit_coupling_included": false, "bare_ionisation_energy_eV": 7.36, "bare_electron_affinity_eV": 1.48}, "fit": "2 cells of CaAl₄O₇(110) on 6 of NaYS₂(0001), with [1-10] along [1-210], in 81.4 Å² and 216 atoms; the film is strained by +3.1% and −4.2% in the plane and +0.4% along its normal", "values": {"valence_offset_eV": -1.03, "conduction_offset_eV": 1.67, "work_of_separation_J_per_m2": 1.04, "shortest_distance_across_A": 2.09, "interface_dipole_eV": 2.5, "alignment": "straddling (type I), with the lower conduction edge in NaYS₂ and the higher valence edge in NaYS₂"}, "standard_errors": {}, "definitions": {"valence_offset_eV": "The film's valence edge less the substrate's.", "conduction_offset_eV": "The film's conduction edge less the substrate's.", "work_of_separation_J_per_m2": "The energy to part the interface into two relaxed slabs, with the film still strained.", "shortest_distance_across_A": "The shortest distance between an atom of the substrate and one of the film.", "interface_dipole_eV": "How far joining raises the film's levels against the substrate's, from where a common vacuum level puts them."}, "search": ["the learned potential PET-MAD, with D3's dispersion, relaxed 32 placings, and has a work of separation of 1.13 J/m² for this one", "NaYS₂(0001) is made neutral by a partly filled outer plane, and ends, before relaxing and in 2 cells of its face, in Na, S₂ at 1.8 Å", "CaAl₄O₇ ends, before relaxing and in one cell of its face, in AlO, O₂ at 0.6 Å, Ca at 0.9 Å, AlO at 1.3 Å"], "other_endings": [], "bonding": "shortest distance across 2.09 Å (O–Na, the film's atom first); contacts within 1.17 times their covalent radii and 0.7 Å of both atoms' shortest: O–Na 6.1 per nm² at 2.09–2.50 Å, Al–S 2.5 per nm² at 2.41 Å, Al–Na 2.5 per nm² at 2.92–2.98 Å", "structure": {"cell_A": [[-7.917, 0.0, 0.0], [-1.979, -10.285, 0.0], [0.0, 0.0, 53.76]], "symbols": "Na S S Y Y S S Na Na S S Y Y S S Na Na S S Y Y S S Na Na S S Y Y S S Na Na S S Y Y S S Na Na S S Y Y S S Na Na S S Y Y S S Na Na S S Y Y S S Na Na S S Y Y S S Na O Al O O Ca Al O Al O O Al O O Al O O Al O Al Ca O O Al O O Al O O Ca Al O Al O O Al O O Al O O Al O Al Ca O O Al O O Al O O Ca Al O Al O O Al O O Al O O Al O Al Ca O O Al O O Al O O Ca Al O Al O O Al O O Al O O Al O Al Ca O O Al O O Al O O Ca Al O Al O O Al O O Al O O Al O Al Ca O O Al O O Al O O Ca Al O Al O O Al O O Al O O Al O Al Ca O O Al O", "substrate_atoms": 72, "positions_from_the_learned_potential_A": [[-7.95, -6.87, 6.52], [-1.97, -7.99, 7.93], [-5.95, -8.01, 7.87], [-5.92, -5.71, 9.38], [-7.94, -9.15, 9.45], [-7.9, -6.84, 10.92], [-3.98, -6.87, 10.93], [-5.94, -8.0, 12.7], [-1.98, -8.0, 12.7], [-7.92, -9.14, 14.46], [-5.94, -5.71, 14.46], [-3.96, -6.86, 15.98], [-7.92, -6.86, 15.98], [-5.94, -8.0, 17.49], [-1.98, -8.0, 17.49], [-5.94, -5.71, 19.26], [-7.92, -9.14, 19.26], [-7.87, -6.73, 20.99], [-3.97, -6.74, 21.0], [-1.94, -7.95, 22.38], [-5.93, -8.01, 22.44], [-5.87, -5.91, 24.32], [-7.91, -9.13, 23.75], [-9.79, -9.76, 25.51], [-3.99, -0.02, 6.52], [-5.93, -1.14, 7.93], [-2.0, -1.15, 7.87], [-3.94, -9.13, 9.38], [-3.98, -2.3, 9.45], [-5.92, -10.27, 10.92], [-0.02, -0.01, 10.93], [-1.98, -1.14, 12.7], [-5.94, -1.14, 12.7], [-3.96, -2.29, 14.46], [-3.96, -9.14, 14.46], [-1.98, -10.28, 15.98], [-5.94, -10.28, 15.98], [-1.98, -1.14, 17.49], [-5.94, -1.14, 17.49], [-3.96, -9.14, 19.26], [-3.96, -2.29, 19.26], [-3.98, -0.05, 20.96], [-0.02, -0.03, 20.91], [-5.99, -1.14, 22.5], [-1.96, -1.09, 22.46], [-3.9, -9.07, 23.78], [-4.12, -2.16, 24.37], [-5.44, -9.99, 25.64], [-2.01, -3.45, 6.52], [-3.95, -4.56, 7.93], [-7.93, -4.58, 7.87], [-7.9, -2.28, 9.38], [-2.0, -5.73, 9.45], [-1.96, -3.41, 10.92], [-5.96, -3.44, 10.93], [-7.92, -4.57, 12.7], [-3.96, -4.57, 12.7], [-1.98, -5.71, 14.46], [-7.92, -2.29, 14.46], [-5.94, -3.43, 15.98], [-1.98, -3.43, 15.98], [-7.92, -4.57, 17.49], [-3.96, -4.57, 17.49], [-7.92, -2.29, 19.26], [-1.98, -5.71, 19.26], [-2.02, -3.48, 21.2], [-5.9, -3.52, 21.19], [-3.96, -4.65, 22.75], [-7.9, -4.58, 22.73], [-7.98, -2.15, 24.05], [-1.94, -5.83, 24.11], [-1.93, -3.45, 25.44], [-2.74, -9.44, 47.24], [-2.64, -5.61, 46.71], [-6.59, -8.12, 46.57], [-1.7, -6.96, 46.36], [-7.4, -6.18, 46.23], [-2.34, -8.48, 45.84], [-3.1, -0.21, 45.82], [-5.6, -8.78, 45.38], [-3.95, -8.05, 45.08], [-9.17, -9.49, 44.92], [-4.37, -6.43, 44.41], [-6.11, -6.39, 44.21], [-6.3, -9.05, 43.77], [-8.06, -9.2, 43.62], [-3.29, -6.14, 43.11], [-8.49, -7.53, 43.07], [-6.93, -6.76, 42.7], [-8.38, -10.23, 42.2], [-2.11, -7.09, 42.24], [-4.89, -9.4, 41.83], [-2.73, -8.61, 41.66], [-6.07, -7.45, 41.39], [-9.63, -9.86, 40.98], [-1.66, -6.16, 40.83], [-3.59, -0.3, 39.99], [-5.52, -6.89, 39.84], [-9.08, -9.29, 39.44], [-4.5, -8.14, 39.17], [-2.35, -7.34, 38.99], [-5.11, -9.66, 38.58], [-6.78, -6.52, 38.61], [-8.23, -10.0, 38.12], [-6.66, -9.23, 37.77], [-1.95, -0.33, 37.73], [-7.08, -7.57, 37.22], [-8.83, -7.66, 37.02], [-7.07, -0.0, 36.59], [-0.9, -0.07, 36.38], [-6.03, -7.32, 35.88], [-3.3, -8.7, 35.84], [-1.73, -7.93, 35.49], [-2.19, -6.27, 34.99], [-4.85, -8.27, 35.03], [-5.64, -0.31, 34.62], [-5.46, -9.8, 34.45], [-8.8, -8.64, 34.17], [-3.45, -5.91, 33.76], [-4.39, -7.35, 33.62], [-7.31, -6.63, 32.78], [-8.25, -8.08, 32.63], [-1.91, -0.19, 32.22], [-7.23, -9.33, 31.95], [-5.07, -8.53, 31.77], [-6.84, -5.71, 31.36], [-1.57, -7.74, 31.37], [-2.05, -6.06, 30.92], [-7.41, -0.15, 30.48], [-5.66, -6.64, 30.45], [-1.89, -8.75, 29.94], [-3.63, -8.87, 29.77], [-2.84, -6.39, 29.39], [-4.58, -6.36, 29.12], [-8.79, -8.52, 28.54], [-5.96, -9.82, 28.53], [-4.33, -9.08, 28.17], [-4.75, -7.37, 27.63], [-7.49, -9.34, 27.7], [-1.4, -6.44, 27.46], [-7.15, -5.81, 27.4], [-3.5, -10.0, 27.0], [-6.12, -6.88, 26.5], [-6.94, -8.37, 26.39], [-1.75, -4.3, 47.24], [-1.65, -0.47, 46.71], [-5.6, -2.98, 46.57], [-0.71, -1.82, 46.36], [-6.41, -1.04, 46.23], [-1.35, -3.34, 45.84], [-4.09, -5.35, 45.82], [-4.61, -3.63, 45.38], [-2.96, -2.91, 45.08], [-8.18, -4.35, 44.92], [-3.38, -1.29, 44.41], [-5.12, -1.25, 44.21], [-5.31, -3.9, 43.77], [-7.07, -4.06, 43.62], [-2.3, -1.0, 43.11], [-7.5, -2.39, 43.07], [-5.94, -1.62, 42.7], [-7.39, -5.09, 42.2], [-1.12, -1.95, 42.24], [-3.9, -4.26, 41.83], [-1.74, -3.46, 41.66], [-5.08, -2.31, 41.39], [-8.64, -4.72, 40.98], [-0.67, -1.02, 40.83], [-4.58, -5.44, 39.99], [-4.53, -1.74, 39.84], [-8.09, -4.15, 39.44], [-3.51, -3.0, 39.17], [-1.36, -2.2, 38.99], [-4.12, -4.52, 38.58], [-5.79, -1.38, 38.61], [-7.24, -4.86, 38.12], [-5.68, -4.09, 37.77], [-2.94, -5.47, 37.73], [-6.09, -2.43, 37.22], [-7.84, -2.52, 37.02], [-8.06, -5.14, 36.59], [-1.89, -5.21, 36.38], [-5.04, -2.17, 35.88], [-2.31, -3.56, 35.84], [-0.74, -2.79, 35.49], [-1.2, -1.13, 34.99], [-3.86, -3.13, 35.03], [-6.63, -5.45, 34.62], [-4.47, -4.65, 34.45], [-7.81, -3.5, 34.17], [-2.46, -0.76, 33.76], [-3.4, -2.21, 33.62], [-6.32, -1.49, 32.78], [-7.26, -2.93, 32.63], [-2.9, -5.34, 32.22], [-6.24, -4.19, 31.95], [-4.08, -3.39, 31.77], [-5.87, -0.56, 31.36], [-0.64, -2.56, 31.48], [-1.06, -0.91, 30.92], [-8.41, -5.3, 30.57], [-4.68, -1.47, 30.47], [-0.94, -3.62, 30.09], [-2.69, -3.73, 29.94], [-1.88, -1.28, 29.42], [-3.62, -1.18, 29.14], [-7.63, -3.3, 28.93], [-4.94, -4.7, 28.54], [-3.37, -3.89, 28.32], [-3.95, -2.26, 27.74], [-6.59, -4.25, 27.92], [-8.15, -1.47, 27.7], [-6.08, -0.55, 26.95], [-2.17, -4.44, 27.27], [-5.23, -2.02, 26.49], [-6.44, -3.19, 26.57]], "relaxed_positions_A": [[-7.95, -6.87, 6.52], [-1.97, -7.99, 7.93], [-5.95, -8.01, 7.87], [-5.92, -5.71, 9.38], [-7.94, -9.15, 9.45], [-7.9, -6.84, 10.92], [-3.98, -6.87, 10.93], [-5.94, -8.0, 12.7], [-1.98, -8.0, 12.7], [-7.92, -9.14, 14.46], [-5.94, -5.71, 14.46], [-3.96, -6.86, 15.98], [-7.92, -6.86, 15.98], [-5.94, -8.0, 17.49], [-1.98, -8.0, 17.49], [-5.94, -5.71, 19.26], [-7.92, -9.14, 19.26], [-7.87, -6.73, 20.98], [-3.97, -6.75, 21.0], [-1.93, -7.95, 22.39], [-5.93, -8.01, 22.44], [-5.87, -5.91, 24.32], [-7.91, -9.13, 23.76], [-9.79, -9.75, 25.52], [-3.99, -0.02, 6.52], [-5.93, -1.14, 7.93], [-2.0, -1.15, 7.87], [-3.94, -9.13, 9.38], [-3.98, -2.3, 9.45], [-5.92, -10.27, 10.92], [-0.02, -0.01, 10.93], [-1.98, -1.14, 12.7], [-5.94, -1.14, 12.7], [-3.96, -2.29, 14.46], [-3.96, -9.14, 14.46], [-1.98, -10.28, 15.98], [-5.94, -10.28, 15.98], [-1.98, -1.14, 17.49], [-5.94, -1.14, 17.49], [-3.96, -9.14, 19.26], [-3.96, -2.29, 19.26], [-3.97, -0.05, 20.96], [-0.02, -0.03, 20.91], [-5.99, -1.13, 22.49], [-1.96, -1.09, 22.47], [-3.89, -9.07, 23.79], [-4.11, -2.16, 24.36], [-5.45, -9.98, 25.64], [-2.01, -3.45, 6.52], [-3.95, -4.56, 7.93], [-7.93, -4.58, 7.87], [-7.9, -2.28, 9.38], [-2.0, -5.73, 9.45], [-1.96, -3.41, 10.92], [-5.96, -3.44, 10.93], [-7.92, -4.57, 12.7], [-3.96, -4.57, 12.7], [-1.98, -5.71, 14.46], [-7.92, -2.29, 14.46], [-5.94, -3.43, 15.98], [-1.98, -3.43, 15.98], [-7.92, -4.57, 17.49], [-3.96, -4.57, 17.49], [-7.92, -2.29, 19.26], [-1.98, -5.71, 19.26], [-2.02, -3.48, 21.2], [-5.9, -3.51, 21.19], [-3.96, -4.66, 22.75], [-7.9, -4.58, 22.73], [-7.98, -2.15, 24.04], [-1.93, -5.82, 24.11], [-1.92, -3.45, 25.46], [-2.75, -9.45, 47.24], [-2.64, -5.62, 46.72], [-6.59, -8.13, 46.58], [-1.7, -6.97, 46.37], [-7.41, -6.19, 46.24], [-2.34, -8.49, 45.84], [-3.1, -0.22, 45.83], [-5.6, -8.79, 45.39], [-3.95, -8.06, 45.08], [-9.17, -9.5, 44.93], [-4.38, -6.44, 44.41], [-6.11, -6.4, 44.21], [-6.3, -9.06, 43.78], [-8.06, -9.21, 43.62], [-3.29, -6.15, 43.11], [-8.49, -7.54, 43.08], [-6.94, -6.77, 42.71], [-8.38, -10.24, 42.21], [-2.11, -7.1, 42.25], [-4.89, -9.41, 41.84], [-2.74, -8.62, 41.67], [-6.07, -7.47, 41.39], [-9.63, -9.87, 40.98], [-1.67, -6.17, 40.84], [-3.6, -0.31, 39.99], [-5.53, -6.9, 39.85], [-9.09, -9.3, 39.44], [-4.5, -8.15, 39.17], [-2.35, -7.35, 38.99], [-5.11, -9.67, 38.59], [-6.78, -6.53, 38.62], [-8.24, -10.01, 38.12], [-6.67, -9.24, 37.78], [-1.95, -0.34, 37.74], [-7.09, -7.58, 37.23], [-8.84, -7.67, 37.03], [-7.07, -0.01, 36.59], [-0.9, -0.08, 36.39], [-6.04, -7.33, 35.88], [-3.3, -8.71, 35.84], [-1.73, -7.94, 35.49], [-2.2, -6.28, 35.0], [-4.85, -8.28, 35.03], [-5.64, -0.32, 34.62], [-5.46, -9.81, 34.45], [-8.8, -8.66, 34.18], [-3.45, -5.92, 33.77], [-4.39, -7.36, 33.62], [-7.31, -6.64, 32.78], [-8.25, -8.09, 32.63], [-1.92, -0.2, 32.23], [-7.23, -9.34, 31.96], [-5.08, -8.54, 31.78], [-6.85, -5.72, 31.36], [-1.57, -7.75, 31.38], [-2.06, -6.07, 30.92], [-7.41, -0.16, 30.48], [-5.67, -6.65, 30.46], [-1.89, -8.76, 29.95], [-3.64, -8.88, 29.78], [-2.84, -6.4, 29.4], [-4.58, -6.37, 29.13], [-8.79, -8.53, 28.55], [-5.95, -9.82, 28.53], [-4.33, -9.08, 28.17], [-4.76, -7.37, 27.64], [-7.49, -9.34, 27.71], [-1.4, -6.44, 27.46], [-7.15, -5.81, 27.4], [-3.5, -10.01, 27.01], [-6.12, -6.88, 26.52], [-6.95, -8.36, 26.4], [-1.76, -4.31, 47.24], [-1.65, -0.48, 46.72], [-5.61, -2.99, 46.58], [-0.71, -1.83, 46.37], [-6.42, -1.05, 46.24], [-1.35, -3.35, 45.84], [-4.09, -5.36, 45.83], [-4.61, -3.64, 45.39], [-2.96, -2.92, 45.08], [-8.18, -4.36, 44.93], [-3.39, -1.3, 44.41], [-5.12, -1.26, 44.21], [-5.31, -3.91, 43.78], [-7.07, -4.07, 43.62], [-2.3, -1.01, 43.11], [-7.5, -2.4, 43.08], [-5.95, -1.63, 42.71], [-7.39, -5.1, 42.21], [-1.12, -1.96, 42.25], [-3.9, -4.27, 41.84], [-1.75, -3.47, 41.67], [-5.08, -2.32, 41.39], [-8.64, -4.73, 40.98], [-0.68, -1.03, 40.84], [-4.59, -5.45, 39.99], [-4.54, -1.75, 39.85], [-8.1, -4.16, 39.44], [-3.51, -3.01, 39.17], [-1.36, -2.21, 38.99], [-4.13, -4.53, 38.59], [-5.79, -1.39, 38.62], [-7.25, -4.87, 38.12], [-5.68, -4.1, 37.78], [-2.94, -5.48, 37.74], [-6.1, -2.44, 37.23], [-7.85, -2.53, 37.03], [-8.06, -5.15, 36.59], [-1.89, -5.22, 36.39], [-5.05, -2.18, 35.88], [-2.31, -3.57, 35.84], [-0.74, -2.8, 35.49], [-1.21, -1.14, 35.0], [-3.86, -3.14, 35.03], [-6.63, -5.46, 34.62], [-4.47, -4.66, 34.45], [-7.81, -3.51, 34.18], [-2.46, -0.77, 33.77], [-3.4, -2.22, 33.62], [-6.32, -1.5, 32.78], [-7.26, -2.94, 32.63], [-2.91, -5.35, 32.23], [-6.24, -4.2, 31.96], [-4.09, -3.4, 31.78], [-5.87, -0.57, 31.36], [-0.64, -2.57, 31.49], [-1.06, -0.92, 30.93], [-8.42, -5.3, 30.57], [-4.68, -1.48, 30.47], [-0.95, -3.63, 30.09], [-2.7, -3.73, 29.94], [-1.88, -1.28, 29.43], [-3.61, -1.18, 29.15], [-7.64, -3.3, 28.94], [-4.95, -4.71, 28.55], [-3.37, -3.89, 28.33], [-3.95, -2.26, 27.75], [-6.59, -4.25, 27.92], [-8.13, -1.45, 27.73], [-6.06, -0.54, 26.94], [-2.18, -4.45, 27.27], [-5.22, -2.02, 26.49], [-6.44, -3.18, 26.59]], "largest_force_eV_per_A": 0.037}, "notes_on_the_results": {"warnings": ["NaYS₂'s bare levels, and so the dipole, are those of its partly filled plane, and may be far from a real surface's. So may the line-up, where the crystals hardly bond.", "The joined cell has rearranged, moving an atom of Na in NaYS₂ by 3.5 Å, and another search could end elsewhere."]}, "run_times": ["structure search with the learned potential PET-MAD and D3 (216 atoms): 728 s on 16 vCPUs (AMD EPYC).", "r²SCAN+rVV10 potentials and edges of a bulk crystal in our DFT code, 2 runs (4 to 24 atoms): 5 to 6 s each on 16 vCPUs (AMD EPYC).", "HSE06 band edges of a bulk crystal in our DFT code, 2 runs (4 to 24 atoms): 6 to 12 s each on 16 vCPUs (AMD EPYC).", "r²SCAN+rVV10 relaxation of a slab in our DFT code, 3 runs (72 to 216 atoms): 29 to 280 s each on 16 vCPUs (AMD EPYC).", "r²SCAN+rVV10 single point of a slab in our DFT code, 3 runs (72 to 216 atoms): 37 to 233 s each on 16 vCPUs (AMD EPYC, Intel Xeon)."]}